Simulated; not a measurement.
{"material": "amorphous Si₉₃Ti₇ oxynitride with 40% N", "family": "silicate, aluminate and oxynitride glasses", "design": {"Al": 0, "Mg": 0, "Sr": 0, "La": 0, "Y": 0, "Sc": 0, "Ta": 0, "Ti": 7, "nitrogen": 40}, "nominal_atomic_percent": {"Si": 34.88, "Ti": 2.62, "O": 37.5, "N": 25.0}, "method": "One small cell of this glass, which a learned potential quenched from the melt. r²SCAN in the DFT code relaxed the atoms without spin, in a cell whose volume the potential had set, and HSE06 was run on the result. A gap lies between a cell's highest filled and lowest empty levels at Γ, so tail and defect states count. The formation energy is from the elements' crystals and O₂ and N₂ molecules, with no correction. The quench is many orders of magnitude faster than any real melt's, and the glass has no hydrogen or pores, so a deposited film may be denser or lighter. This composition may crystallise, unmix or lose nitrogen when it is really melted.", "check_against_measurements": "None of these values has been checked against measurements.", "atoms_in_the_cell": {"N": 20, "O": 30, "Si": 28, "Ti": 2}, "shows_crystalline_order": false, "formation_energy_ev_per_atom": -2.071, "r2scan_gap_ev": 2.014, "hse06_gap_ev": 3.139, "relaxation": {"converged": true, "steps": 12, "energy_change_ev": -0.147, "largest_force_left_ev_per_angstrom": 0.045}, "structure_from_the_learned_potential": {"cubic_cell_side_angstrom": 10.051, "positions_angstrom": {"N": [[2.862, 7.917, 9.036], [9.204, 0.596, 1.13], [2.037, 6.928, 1.261], [7.324, 8.691, 0.531], [2.172, 3.883, 3.109], [3.019, 9.139, 3.068], [9.699, 3.733, 4.63], [8.545, 6.653, 4.703], [3.927, 1.592, 1.78], [7.788, 4.584, 6.361], [4.294, 6.093, 9.929], [1.92, 9.876, 7.825], [8.92, 6.471, 8.255], [5.833, 0.972, 9.634], [4.477, 4.173, 2.523], [3.523, 7.91, 5.745], [10.044, 8.644, 9.423], [4.306, 3.673, 9.006], [1.722, 5.141, 8.878], [2.652, 2.373, 7.708]], "O": [[0.44, 1.642, 6.225], [6.686, 7.906, 3.129], [9.584, 7.978, 1.947], [9.81, 3.104, 2.079], [6.047, 0.245, 2.271], [0.31, 5.682, 3.02], [3.604, 6.553, 3.293], [5.407, 8.508, 8.717], [3.634, 5.069, 5.204], [4.679, 8.23, 1.289], [5.768, 2.884, 6.903], [9.644, 8.45, 6.596], [2.545, 0.318, 5.488], [2.226, 9.847, 0.584], [1.055, 8.172, 4.535], [9.836, 5.735, 0.581], [0.412, 5.949, 5.971], [5.829, 6.518, 5.087], [7.771, 9.235, 8.096], [4.644, 5.998, 7.359], [6.616, 5.074, 8.84], [7.974, 1.957, 5.876], [4.695, 0.376, 7.151], [6.936, 5.306, 2.938], [9.139, 4.082, 8.651], [2.284, 3.22, 0.507], [6.47, 2.787, 1.694], [1.448, 1.255, 2.597], [9.328, 1.166, 3.839], [6.319, 3.283, 4.349]], "Si": [[6.921, 3.173, 5.843], [3.415, 4.943, 3.608], [9.874, 1.464, 2.309], [6.313, 8.783, 1.882], [2.603, 3.534, 8.964], [9.123, 5.132, 5.414], [3.196, 3.152, 1.883], [9.401, 2.099, 5.139], [0.0, 5.363, 9.086], [5.606, 1.459, 1.252], [1.608, 9.169, 9.292], [0.395, 6.645, 1.744], [6.652, 9.553, 9.225], [4.453, 7.736, 9.731], [6.111, 3.887, 2.851], [9.943, 7.422, 5.386], [3.232, 7.685, 2.245], [7.963, 5.056, 7.98], [9.051, 8.18, 8.08], [4.385, 6.401, 5.808], [2.57, 6.32, 9.771], [0.483, 4.061, 3.163], [2.509, 8.913, 4.711], [2.681, 0.429, 2.018], [9.073, 9.07, 0.805], [5.016, 5.142, 8.708], [7.015, 6.578, 3.99], [1.853, 1.165, 6.806]], "Ti": [[3.599, 9.026, 7.304], [4.749, 1.999, 8.091]]}}, "structure_relaxed_by_dft": {"cubic_cell_side_angstrom": 10.051, "positions_angstrom": {"N": [[2.864, 7.903, 9.068], [9.181, 0.6, 1.164], [2.036, 6.905, 1.25], [7.323, 8.688, 0.532], [2.177, 3.883, 3.131], [2.97, 9.134, 3.046], [9.712, 3.74, 4.647], [8.557, 6.653, 4.695], [3.934, 1.602, 1.748], [7.786, 4.596, 6.342], [4.307, 6.063, 9.923], [1.924, 9.781, 7.783], [8.9, 6.485, 8.24], [5.83, 0.98, 9.644], [4.484, 4.176, 2.532], [3.537, 7.932, 5.72], [10.023, 8.656, 9.42], [4.292, 3.683, 8.94], [1.702, 5.139, 8.861], [2.648, 2.295, 7.775]], "O": [[0.453, 1.672, 6.288], [6.682, 7.9, 3.126], [9.593, 7.98, 1.951], [9.82, 3.115, 2.086], [6.04, 0.239, 2.287], [0.319, 5.678, 3.014], [3.603, 6.549, 3.292], [5.381, 8.519, 8.735], [3.638, 5.074, 5.218], [4.667, 8.198, 1.3], [5.795, 2.873, 6.91], [9.614, 8.48, 6.595], [2.519, 0.345, 5.455], [2.226, 9.866, 0.55], [1.052, 8.182, 4.563], [9.817, 5.731, 0.562], [0.404, 5.97, 5.995], [5.84, 6.5, 5.07], [7.734, 9.238, 8.086], [4.67, 6.055, 7.344], [6.615, 5.079, 8.825], [7.994, 1.955, 5.886], [4.606, 0.376, 7.176], [6.954, 5.283, 2.952], [9.134, 4.093, 8.633], [2.313, 3.296, 0.515], [6.477, 2.771, 1.714], [1.474, 1.291, 2.548], [9.403, 1.18, 3.858], [6.309, 3.259, 4.353]], "Si": [[6.939, 3.167, 5.835], [3.424, 4.934, 3.621], [9.887, 1.481, 2.312], [6.332, 8.787, 1.887], [2.596, 3.529, 8.951], [9.138, 5.144, 5.409], [3.192, 3.159, 1.9], [9.431, 2.1, 5.168], [10.03, 5.378, 9.064], [5.614, 1.455, 1.262], [1.601, 9.147, 9.289], [0.383, 6.63, 1.727], [6.647, 9.571, 9.238], [4.451, 7.717, 9.747], [6.112, 3.875, 2.859], [9.936, 7.434, 5.407], [3.214, 7.673, 2.251], [7.96, 5.063, 7.959], [9.024, 8.195, 8.077], [4.391, 6.418, 5.782], [2.577, 6.294, 9.756], [0.486, 4.063, 3.174], [2.507, 8.926, 4.718], [2.687, 0.441, 1.98], [9.075, 9.082, 0.824], [5.022, 5.14, 8.673], [7.029, 6.568, 3.976], [1.856, 1.122, 6.82]], "Ti": [[3.619, 8.974, 7.338], [4.761, 2.005, 8.088]]}}, "run_times": ["a learned potential's quench at 7 K/ps in LAMMPS, 4 melts to a run, 4 runs (400 atoms): 7,443 to 7,630 s each on 4 vCPUs (AMD EPYC).", "a learned potential's quench of 6 small cells in LAMMPS (80 atoms): 366 s on 4 vCPUs (AMD EPYC).", "r²SCAN relaxation, 6 runs (80 atoms): 34 to 71 s each on 16 vCPUs (Intel Xeon).", "r²SCAN single point, 6 runs (80 atoms): 6 to 10 s each on 16 vCPUs (Intel Xeon).", "HSE06 single point, 6 runs (80 atoms): 18 to 31 s each on 16 vCPUs (Intel Xeon)."]}